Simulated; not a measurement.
{"material": "P4₁2₁2 SiO₂(101) on P-3m1 HfSe₂(0001)", "family": "junctions of semiconductors and insulators", "design": {"substrate": "HfSe2", "film": "SiO2 P4_12_12", "fit": 1}, "method": "One abrupt interface between two stoichiometric slabs in vacuum, at 0 K, with the film strained to the substrate. Indices are on the axes of each space group's standard setting. Each crystal was relaxed beforehand in r²SCAN+rVV10 in VASP. The learned potential PET-MAD ranked its faces and endings, and with D3 chose the arrangement, and but for magnetic metals and some other magnets set the film's thinning and inner displacements and each slab's far face, which DFT holds as they are. r²SCAN+rVV10 in our DFT code (PAW, 480 eV, dipole correction) relaxed up to 6 Å on each side of the interface, and the same atoms of each slab alone, for up to three pairs of endings. The values are those of the pair with the highest work of separation less the cost of its two cuts, which is the potential's less what the bare slabs gain in DFT. Band edges are those of the unstrained bulk crystals in HSE06, plus any spin–orbit shift from r²SCAN in VASP, lined up by the atoms' potentials in each slab's middle, and followed to the interface along any field there.", "check_against_measurements": {"summary": "The valence offsets were compared with published measurements on 103 pairs, whatever face was measured, and the conduction offsets on 40, many of them derived from measured gaps. They were 0.91 and 0.93 eV off (root mean square). Half of the valence offsets were within 0.38 eV, but 19 missed by over 1 eV, and the worst by 3.9 eV. Sorted afterwards, those with a face that is said to be made neutral by a partly filled plane, or with a warning of a field, did no better than predicting no change, and those with a gap of over 6 eV were about 1.2 eV off. The work and the dipole are unchecked. About a fifth of the library was added after this comparison: most of its magnets, ordered alloys and semimetals, every crystal of over 24 atoms, and those with Pr, Nd or a noble gas.", "properties": {"valence offset": {"bar": "missed, with a mean error in a change of 0.92 eV, against a bar of 0.35 and 1.76 for predicting no change", "least_change_taken_as_resolved": "0.95 eV"}, "conduction offset": {"bar": "missed, with a mean error in a change of 0.70 eV, against a bar of 0.35 and 1.42 for predicting no change", "least_change_taken_as_resolved": "0.95 eV"}}}, "warnings": ["Nothing tests how far the two crystals would react in time, or whether this interface could be grown. Other faces, endings or oxygen contents can give very different values."], "caution": "Some of these results are doubtful; see the notes after them.", "substrate": {"formula": "HfSe2", "space_group": "P-3m1", "lattice_lengths_A": [3.755, 3.755, 6.19], "face": "(0001)", "cells_in_the_ending": 1, "outer_planes_before_relaxing": "Se, Hf at 1.6 Å", "on_the_relaxed_bare_face": "each element's outermost atom lies at a depth of 0.0 Å for Se and 1.6 Å for Hf", "hse06_gap_eV": 1.0, "r2scan_rvv10_gap_without_spin_orbit_coupling_eV": 0.78, "spin_orbit_coupling_included": true, "bare_ionisation_energy_eV": 5.87, "bare_electron_affinity_eV": 4.87}, "film": {"formula": "SiO2", "space_group": "P4_12_12", "lattice_lengths_A": [4.954, 4.954, 6.855], "face": "(101)", "cells_in_the_ending": 1, "outer_planes_before_relaxing": "O, SiO at 1.5 Å, SiO₂ at 2.0 Å, SiO₂ at 2.5 Å", "on_the_relaxed_bare_face": "each element's outermost atom lies at a depth of 0.0 Å for O and 1.1 Å for Si", "note": "The lattice lengths are the unstrained crystal's, and the bare levels the strained film's.", "hse06_gap_eV": 7.56, "r2scan_rvv10_gap_without_spin_orbit_coupling_eV": 6.27, "spin_orbit_coupling_included": false, "bare_ionisation_energy_eV": 11.59, "bare_electron_affinity_eV": 4.03}, "fit": "2 cells of SiO₂(101) on 7 of HfSe₂(0001), with [1-1-1] along [5-4-10], in 85.5 Å² and 204 atoms; the film is strained by +1.7% and +0.3% in the plane and +0.3% along its normal", "values": {"valence_offset_eV": -3.85, "conduction_offset_eV": 2.71, "work_of_separation_J_per_m2": 0.97, "shortest_distance_across_A": 1.94, "interface_dipole_eV": 1.87, "alignment": "straddling (type I), with the lower conduction edge in HfSe₂ and the higher valence edge in HfSe₂"}, "standard_errors": {"valence_offset_eV": 0.07, "conduction_offset_eV": 0.07, "interface_dipole_eV": 0.07}, "definitions": {"valence_offset_eV": "The film's valence edge less the substrate's.", "conduction_offset_eV": "The film's conduction edge less the substrate's.", "work_of_separation_J_per_m2": "The energy to part the interface into two relaxed slabs, with the film still strained.", "shortest_distance_across_A": "The shortest distance between an atom of the substrate and one of the film.", "interface_dipole_eV": "How far joining raises the film's levels against the substrate's, from where a common vacuum level puts them.", "standard_errors": "Rough allowances for tied endings, a field in a slab, charge in r²SCAN's bands or a semimetal's gap on the k-mesh. They aren't statistical, and leave out the method's own error."}, "search": ["the learned potential PET-MAD, with D3's dispersion, relaxed 32 placings, and has a work of separation of 0.94 J/m² for this one", "HfSe₂ ends, before relaxing and in one cell of its face, in Se, Hf at 1.6 Å", "SiO₂ ends, before relaxing and in one cell of its face, in O, SiO at 1.5 Å, SiO₂ at 2.0 Å, SiO₂ at 2.5 Å", "SiO₂ is chiral, and the search may have laid it in either hand"], "other_endings": [], "bonding": "shortest distance across 1.94 Å (O–Hf, the film's atom first); contacts within 1.17 times their covalent radii and 0.7 Å of both atoms' shortest: O–Hf 2.3 per nm² at 1.94–1.96 Å, Si–Se 2.3 per nm² at 2.34 Å", "structure": {"cell_A": [[-1.877, 9.755, 0.0], [-7.51, -6.503, 0.0], [0.0, 0.0, 57.6]], "symbols": "Se Hf Se Se Hf Se Se Hf Se Se Hf Se Se Hf Se Se Hf Se Se Hf Se Se Hf Se Se Hf Se Se Hf Se Se Hf Se Se Hf Se Se Hf Se Se Hf Se Se Hf Se Se Hf Se Se Hf Se Se Hf Se Se Hf Se Se Hf Se Se Hf Se Se Hf Se Se Hf Se Se Hf Se Se Hf Se Se Hf Se Se Hf Se Se Hf Se O Si O O Si O O Si O O Si O O Si O O Si O O Si O O Si O O Si O O Si O O Si O O Si O O Si O O Si O O Si O O Si O O Si O O Si O O Si O O Si O O Si O O Si O O Si O O Si O O Si O O Si O O Si O O Si O O Si O O Si O O Si O O Si O O Si O O Si O O Si O O Si O O Si O O Si O O Si O O Si O", "substrate_atoms": 84, "positions_from_the_learned_potential_A": [[-3.76, -2.17, 7.25], [-5.64, -3.26, 8.81], [-5.63, -1.08, 10.36], [-3.75, -2.17, 13.47], [-5.63, -3.25, 15.02], [-5.63, -1.08, 16.58], [-3.75, -2.17, 19.66], [-5.63, -3.25, 21.21], [-5.63, -1.08, 22.77], [-4.0, -2.25, 26.4], [-5.85, -3.62, 27.82], [-5.99, -1.34, 29.17], [-5.63, 1.08, 7.25], [-7.51, -0.01, 8.81], [-7.51, 2.17, 10.36], [-5.63, 1.08, 13.47], [-7.51, -0.0, 15.02], [-7.51, 2.17, 16.58], [-5.63, 1.08, 19.66], [-7.51, -0.0, 21.21], [-7.51, 2.17, 22.77], [-5.85, 0.76, 26.23], [-7.78, 0.13, 28.13], [-7.68, 3.47, 28.57], [-1.88, 1.08, 7.25], [-3.76, -0.01, 8.81], [-3.76, 2.17, 10.36], [-1.88, 1.08, 13.47], [-3.75, -0.0, 15.02], [-3.75, 2.17, 16.58], [-1.88, 1.08, 19.66], [-3.75, -0.0, 21.21], [-3.75, 2.17, 22.77], [-2.23, 1.06, 26.09], [-3.82, -0.12, 28.11], [-4.22, 2.38, 28.94], [-3.76, 4.33, 7.25], [-5.64, 3.25, 8.81], [-5.63, 5.42, 10.36], [-3.75, 4.34, 13.47], [-5.63, 3.25, 15.02], [-5.63, 5.42, 16.58], [-3.75, 4.34, 19.66], [-5.63, 3.25, 21.21], [-5.63, 5.42, 22.77], [-3.72, 4.41, 25.87], [-5.69, 3.15, 26.96], [-5.46, 5.78, 29.43], [-7.51, 4.33, 7.25], [-1.88, 9.75, 8.81], [-7.51, -4.33, 10.36], [-7.51, 4.34, 13.47], [0.0, 0.0, 15.02], [-7.51, -4.34, 16.58], [-7.51, 4.34, 19.66], [0.0, 0.0, 21.21], [-7.51, -4.34, 22.77], [-7.51, 4.57, 25.51], [-1.91, 9.62, 26.64], [-7.88, -4.06, 29.68], [-7.51, -2.17, 7.25], [-1.88, 3.25, 8.81], [-1.88, 5.42, 10.36], [-7.51, -2.17, 13.47], [-1.88, 3.25, 15.02], [-1.88, 5.42, 16.58], [-7.51, -2.17, 19.66], [-1.88, 3.25, 21.21], [-1.88, 5.42, 22.77], [-7.61, -2.33, 26.3], [-2.05, 3.24, 27.62], [-2.22, 5.28, 29.21], [-1.88, 7.59, 7.25], [-3.76, 6.5, 8.81], [-1.88, -1.08, 10.36], [-1.88, 7.59, 13.47], [-3.75, 6.5, 15.02], [-1.88, -1.08, 16.58], [-1.88, 7.59, 19.66], [-3.75, 6.5, 21.21], [-1.88, -1.08, 22.77], [-1.78, 7.24, 25.82], [-3.75, 6.55, 27.5], [-1.25, -1.04, 28.74], [-5.23, 2.98, 50.35], [-5.13, 2.14, 49.07], [-5.87, 0.61, 49.06], [-8.32, 3.34, 48.53], [-4.8, -2.85, 48.18], [-3.28, 6.16, 48.25], [-3.46, -2.06, 48.28], [-3.71, 7.76, 48.03], [-5.82, 2.88, 47.72], [-6.72, 5.39, 47.89], [-7.13, 3.77, 47.58], [-6.28, -0.01, 46.49], [-7.59, 3.77, 46.05], [-3.42, 7.63, 44.94], [-4.24, 6.23, 44.92], [-4.69, -0.74, 44.53], [-7.76, 4.26, 44.54], [-4.34, 3.62, 44.43], [-6.46, 5.09, 44.06], [-4.85, 5.08, 43.95], [-6.85, 0.61, 43.97], [-8.0, 2.97, 43.59], [-8.21, 1.37, 43.54], [-4.41, 5.39, 42.44], [-8.57, 0.95, 42.02], [-4.38, 4.84, 40.93], [-5.21, 3.45, 40.87], [-5.66, -3.53, 40.5], [-8.73, 1.47, 40.51], [-5.31, 0.83, 40.4], [-7.43, 2.3, 40.03], [-5.82, 2.29, 39.93], [-5.0, 5.95, 39.94], [-4.27, -1.44, 39.56], [-4.48, -3.04, 39.51], [-5.37, 2.6, 38.41], [-4.85, -3.46, 38.0], [-5.35, 2.05, 36.9], [-6.17, 0.66, 36.84], [-8.5, 3.44, 36.47], [-5.0, -2.94, 36.48], [-3.46, 6.17, 36.37], [-3.7, -2.11, 36.01], [-3.97, 7.63, 35.9], [-5.97, 3.16, 35.91], [-5.22, -4.23, 35.53], [-7.32, 3.93, 35.51], [-3.44, 7.83, 34.37], [-7.72, 3.53, 34.0], [-3.36, 7.63, 32.77], [-4.32, 6.39, 32.34], [-4.6, -0.64, 32.44], [-7.91, 4.23, 32.57], [-4.38, 3.79, 32.09], [-6.62, 5.12, 32.17], [-5.1, 5.17, 31.67], [-6.76, 0.81, 32.11], [-8.14, 3.03, 31.53], [-8.09, 1.41, 31.41], [-3.55, -0.43, 30.01], [-0.54, 1.35, 50.35], [-0.44, 0.51, 49.07], [-3.05, 8.74, 49.06], [-3.62, 1.72, 48.53], [-1.99, 5.28, 48.18], [-6.1, -1.97, 48.25], [-8.16, -0.44, 48.28], [-6.53, -0.37, 48.03], [-1.12, 1.26, 47.72], [-2.02, 3.76, 47.89], [-2.44, 2.14, 47.58], [-3.46, 8.12, 46.49], [-2.9, 2.14, 46.05], [-6.23, -0.5, 44.94], [-7.05, -1.9, 44.92], [-1.88, 7.39, 44.53], [-3.07, 2.64, 44.54], [-7.16, -4.51, 44.43], [-1.77, 3.46, 44.06], [-7.67, -3.05, 43.95], [-2.16, -1.01, 43.97], [-3.3, 1.35, 43.59], [-3.52, -0.25, 43.54], [-7.22, -2.74, 42.44], [-3.88, -0.67, 42.02], [-7.2, -3.29, 40.93], [-0.51, 1.82, 40.87], [-2.84, 4.6, 40.5], [-4.04, -0.15, 40.51], [-2.49, 8.96, 40.4], [-2.73, 0.68, 40.03], [-1.13, 0.66, 39.93], [-7.82, -2.18, 39.94], [-1.45, 6.69, 39.56], [-1.67, 5.09, 39.51], [-0.68, 0.98, 38.41], [-2.03, 4.67, 38.0], [-0.65, 0.42, 36.9], [-1.48, -0.97, 36.84], [-3.81, 1.81, 36.47], [-2.19, 5.19, 36.48], [-6.28, -1.96, 36.37], [-8.39, -0.49, 36.01], [-6.78, -0.5, 35.9], [-1.28, 1.54, 35.91], [-2.37, 3.91, 35.55], [-2.64, 2.33, 35.5], [-6.34, -0.33, 34.36], [-3.19, 2.14, 33.99], [-6.17, -0.53, 32.78], [-6.93, -1.87, 32.22], [-1.88, 7.32, 32.21], [-3.17, 2.79, 32.51], [-7.26, -4.48, 32.62], [-1.81, 3.64, 32.27], [-7.8, -3.16, 31.83], [-2.01, -0.75, 32.11], [-3.22, 1.51, 31.57], [-3.37, -0.09, 31.55], [-7.96, 1.0, 29.86]], "relaxed_positions_A": [[-3.76, -2.17, 7.25], [-5.64, -3.26, 8.81], [-5.63, -1.08, 10.36], [-3.75, -2.17, 13.47], [-5.63, -3.25, 15.02], [-5.63, -1.08, 16.58], [-3.75, -2.17, 19.66], [-5.63, -3.25, 21.21], [-5.63, -1.08, 22.77], [-4.0, -2.26, 26.41], [-5.84, -3.63, 27.82], [-5.99, -1.34, 29.22], [-5.63, 1.08, 7.25], [-7.51, -0.01, 8.81], [-7.51, 2.17, 10.36], [-5.63, 1.08, 13.47], [-7.51, 0.0, 15.02], [-7.51, 2.17, 16.58], [-5.63, 1.08, 19.66], [-7.51, 0.0, 21.21], [-7.51, 2.17, 22.77], [-5.84, 0.72, 26.2], [-7.74, 0.1, 28.13], [-7.65, 3.48, 28.59], [-1.88, 1.08, 7.25], [-3.76, -0.01, 8.81], [-3.76, 2.17, 10.36], [-1.88, 1.08, 13.47], [-3.75, 0.0, 15.02], [-3.75, 2.17, 16.58], [-1.88, 1.08, 19.66], [-3.75, 0.0, 21.21], [-3.75, 2.17, 22.77], [-2.23, 1.07, 26.09], [-3.83, -0.12, 28.12], [-4.26, 2.4, 28.94], [-3.76, 4.33, 7.25], [-5.64, 3.25, 8.81], [-5.63, 5.42, 10.36], [-3.75, 4.34, 13.47], [-5.63, 3.25, 15.02], [-5.63, 5.42, 16.58], [-3.75, 4.34, 19.66], [-5.63, 3.25, 21.21], [-5.63, 5.42, 22.77], [-3.74, 4.43, 25.86], [-5.71, 3.12, 26.91], [-5.46, 5.86, 29.48], [-7.51, 4.33, 7.25], [-1.88, 9.75, 8.81], [-7.51, -4.33, 10.36], [-7.51, 4.34, 13.47], [0.0, 0.0, 15.02], [-7.51, -4.34, 16.58], [-7.51, 4.34, 19.66], [0.0, 0.0, 21.21], [-7.51, -4.34, 22.77], [-7.53, 4.55, 25.53], [-1.92, 9.61, 26.68], [-7.88, -4.08, 29.69], [-7.51, -2.17, 7.25], [-1.88, 3.25, 8.81], [-1.88, 5.42, 10.36], [-7.51, -2.17, 13.47], [-1.88, 3.25, 15.02], [-1.88, 5.42, 16.58], [-7.51, -2.17, 19.66], [-1.88, 3.25, 21.21], [-1.88, 5.42, 22.77], [-7.62, -2.31, 26.32], [-2.09, 3.27, 27.61], [-2.23, 5.27, 29.24], [-1.88, 7.59, 7.25], [-3.76, 6.5, 8.81], [-1.88, -1.08, 10.36], [-1.88, 7.59, 13.47], [-3.75, 6.5, 15.02], [-1.88, -1.08, 16.58], [-1.88, 7.59, 19.66], [-3.75, 6.5, 21.21], [-1.88, -1.08, 22.77], [-1.8, 7.26, 25.81], [-3.74, 6.55, 27.53], [-1.25, -1.02, 28.77], [-5.22, 2.98, 50.36], [-5.12, 2.14, 49.08], [-5.85, 0.61, 49.07], [-8.3, 3.35, 48.54], [-4.79, -2.85, 48.19], [-3.27, 6.17, 48.26], [-3.45, -2.06, 48.29], [-3.7, 7.77, 48.04], [-5.8, 2.89, 47.74], [-6.7, 5.39, 47.9], [-7.12, 3.77, 47.59], [-6.26, -0.01, 46.5], [-7.58, 3.77, 46.06], [-3.4, 7.63, 44.95], [-4.22, 6.23, 44.93], [-4.68, -0.74, 44.54], [-7.75, 4.27, 44.55], [-4.33, 3.62, 44.44], [-6.45, 5.09, 44.07], [-4.84, 5.08, 43.97], [-6.84, 0.61, 43.98], [-7.98, 2.98, 43.6], [-8.2, 1.37, 43.55], [-4.39, 5.4, 42.45], [-8.56, 0.95, 42.04], [-4.37, 4.84, 40.94], [-5.19, 3.45, 40.88], [-5.65, -3.53, 40.51], [-8.72, 1.48, 40.52], [-5.3, 0.84, 40.41], [-7.41, 2.31, 40.05], [-5.8, 2.29, 39.94], [-4.99, 5.96, 39.95], [-4.25, -1.44, 39.57], [-4.47, -3.04, 39.52], [-5.36, 2.61, 38.42], [-4.83, -3.46, 38.01], [-5.33, 2.05, 36.91], [-6.16, 0.66, 36.85], [-8.49, 3.44, 36.48], [-4.99, -2.94, 36.49], [-3.45, 6.18, 36.38], [-3.69, -2.11, 36.02], [-3.95, 7.63, 35.91], [-5.96, 3.17, 35.92], [-5.21, -4.23, 35.55], [-7.31, 3.93, 35.51], [-3.42, 7.85, 34.4], [-7.71, 3.52, 34.01], [-3.36, 7.64, 32.79], [-4.33, 6.39, 32.41], [-4.58, -0.62, 32.47], [-7.91, 4.22, 32.57], [-4.37, 3.79, 32.13], [-6.61, 5.1, 32.19], [-5.09, 5.18, 31.69], [-6.77, 0.8, 32.12], [-8.13, 3.01, 31.54], [-8.1, 1.39, 31.41], [-3.56, -0.4, 30.02], [-0.52, 1.36, 50.36], [-0.43, 0.51, 49.08], [-3.04, 8.74, 49.07], [-3.61, 1.72, 48.54], [-1.97, 5.28, 48.19], [-6.08, -1.96, 48.26], [-8.14, -0.43, 48.29], [-6.51, -0.36, 48.04], [-1.11, 1.26, 47.74], [-2.01, 3.76, 47.9], [-2.42, 2.14, 47.59], [-3.45, 8.12, 46.5], [-2.89, 2.15, 46.06], [-6.22, -0.5, 44.95], [-7.04, -1.9, 44.93], [-1.86, 7.39, 44.54], [-3.06, 2.64, 44.55], [-7.15, -4.51, 44.44], [-1.75, 3.47, 44.07], [-7.66, -3.05, 43.97], [-2.15, -1.01, 43.98], [-3.29, 1.35, 43.6], [-3.5, -0.25, 43.55], [-7.21, -2.73, 42.45], [-3.87, -0.67, 42.04], [-7.18, -3.29, 40.94], [-0.5, 1.83, 40.88], [-2.83, 4.6, 40.51], [-4.02, -0.15, 40.52], [-2.48, 8.96, 40.41], [-2.72, 0.68, 40.05], [-1.11, 0.67, 39.94], [-7.81, -2.17, 39.95], [-1.44, 6.69, 39.57], [-1.65, 5.09, 39.52], [-0.67, 0.98, 38.42], [-2.02, 4.67, 38.01], [-0.64, 0.43, 36.91], [-1.46, -0.96, 36.85], [-3.8, 1.81, 36.48], [-2.17, 5.19, 36.49], [-6.26, -1.95, 36.38], [-8.38, -0.48, 36.02], [-6.77, -0.5, 35.91], [-1.26, 1.54, 35.92], [-2.36, 3.91, 35.57], [-2.63, 2.33, 35.5], [-6.32, -0.32, 34.38], [-3.17, 2.14, 34.0], [-6.16, -0.53, 32.79], [-6.9, -1.88, 32.27], [-1.88, 7.31, 32.22], [-3.14, 2.8, 32.52], [-7.26, -4.49, 32.63], [-1.78, 3.65, 32.31], [-7.78, -3.16, 31.84], [-2.0, -0.75, 32.12], [-3.19, 1.52, 31.58], [-3.36, -0.08, 31.56], [-7.97, 0.97, 29.86]], "largest_force_eV_per_A": 0.027}, "notes_on_the_results": {"warnings": ["The slab of SiO₂ carries a field, by which its levels are put 0.47 eV higher at the interface than in its middle. The values are less sure for that.", "Alone, the slab of SiO₂ has states deep in its gap, as a face that isn't fully reconstructed does. Its bare levels, the dipole and the work may therefore be far from a real surface's, and so may the line-up where the crystals hardly bond.", "The joined cell has rearranged, moving an atom of Se in HfSe₂ by 1.4 Å, and another search could end elsewhere."]}, "run_times": ["structure search with the learned potential PET-MAD and D3 (204 atoms): 518 s on 16 vCPUs (Intel Xeon).", "r²SCAN+rVV10 potentials and edges of a bulk crystal in our DFT code, 2 runs (3 to 12 atoms): 3 to 4 s each on 16 vCPUs (AMD EPYC).", "HSE06 band edges of a bulk crystal in our DFT code, 2 runs (3 to 12 atoms): 6 to 8 s each on 16 vCPUs (AMD EPYC).", "r²SCAN+rVV10 relaxation of a slab in our DFT code, 3 runs (84 to 204 atoms): 90 to 949 s each on 16 vCPUs (Intel Xeon).", "r²SCAN+rVV10 single point of a slab in our DFT code (204 atoms): 438 s on 60 vCPUs (Intel Xeon).", "r²SCAN+rVV10 single point of a slab in our DFT code, 2 runs (84 to 120 atoms): 150 to 363 s each on 16 vCPUs (Intel Xeon)."]}